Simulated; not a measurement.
{"formula": "Ba3SiO", "space_group": "Imma", "property": "effective masses", "method": {"name": "r²SCAN+rVV10 without spin–orbit coupling or phonons, as the bare bands' conductivity masses, averaged over each edge's carriers at 300 K", "program": "The DFT code and BoltzTraP2 26.3.1"}, "notes": ["A carrier's mass is the harmonic mean over directions.", "The distance to the next band is the least at one k-point, among the states within 0.1 eV of the edge."], "caution": "Some of these results are doubtful; see the notes after them.", "values": {"electron_mass_mₑ": 0.34, "electron_masses_by_direction_mₑ": {"along b": 0.22, "along a": 0.45, "along c": 0.51}, "electron_density_of_states_mass_mₑ": 0.32, "effective_density_of_conduction_states_at_300_K_per_cm3": 4.6e+18, "conduction_bottom_at": "Γ", "distance_to_the_next_conduction_band_eV": 0.02, "hole_mass_mₑ": 0.29, "hole_masses_by_direction_mₑ": {"along c": 0.15, "along a": 0.42, "along b": 0.91}, "hole_density_of_states_mass_mₑ": 0.38, "effective_density_of_valence_states_at_300_K_per_cm3": 5.8e+18, "valence_top_at": "Γ", "distance_to_the_next_valence_band_eV": 0.05}, "structure": {"cell": {"a": 7.521, "b": 10.699, "c": 7.541}, "sites": [["Ba", "4e", 0, 0.25, 0.0781], ["Ba", "8g", 0.25, 0.5404, 0.25], ["Si", "4e", 0, 0.25, 0.5104], ["O", "4a", 0, 0, 0]], "relaxed_in": "r²SCAN+rVV10", "starting_structure": "a guess, made by putting other elements into another crystal's structure, and relaxing or resizing it with learned potentials"}, "ground_state": {"method": "r²SCAN+rVV10", "program": "dft", "energy_above_hull_meV_per_atom": 0, "magnetic_order": "none"}, "notes_on_the_results": {"notes": ["The gap of these bands, 0.17 eV, is well under HSE06's with spin–orbit coupling, 0.34, so a light band's mass is probably too light.", "The remaining notes are on the crystal's structure and ground state.", "In r²SCAN+rVV10, a gap as narrow as this crystal's is often half the real one, or less."], "on_the_method": {"known_error": "These bands' gap is far from HSE06's, which our tests don't cover, and a light band's mass can then be off by a factor of two or more."}}, "run_times": {"this_property": ["r²SCAN+rVV10 single point with band energies, 6 runs (10 atoms, 72 k-points): from 6 s (bands at 40 k-points) to 12 s (bands at 320 k-points) on 16 vCPUs (AMD EPYC), summing to 53 s.", "BoltzTraP2, band interpolation and Boltzmann transport (10 atoms, 8 bands, 530 irreducible k-points): 26 s on 4 vCPUs (AMD EPYC).", "Together these used 16 vCPU-minutes."]}}